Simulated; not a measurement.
{"property": "binding of a point defect to a dislocation", "host": "Nb", "host_structure": "bcc", "dislocation": "1/2⟨111⟩ 71° mixed dislocation", "burgers_vector": "1/2⟨111⟩, 2.83 Å long", "line": "⟨111⟩", "glide_plane": "{110}", "defect": "interstitial Cl", "series": ["Interstitials at the 1/2⟨111⟩ 71° mixed dislocation in Nb, by defect", "Interstitial Cl at the dislocations of Nb, by dislocation", "Interstitial Cl at the 1/2⟨111⟩ 71° mixed dislocation in bcc elements, by host"], "definition": "The defect's energy in the perfect crystal less that at its best place found at the core, each over the same cell without it, so that a positive value means attraction. The defect is defined by the atoms added and removed, and may take any shape.", "cell": "A periodic cell of 414 atoms, 8.5 Å long along the line, has two straight dislocations of opposite sign. Each lies 19 Å from the nearest other, and the cell was strained to cancel its mean normal stresses across the line, which leaves shear stresses of up to 0.2 GPa. One dislocation takes the defect.", "method": "Plane-wave PAW DFT in our DFT code, at 0 K, with no vibrations or spin–orbit coupling. Every run has a cutoff of 330 eV (the middle of its fade, and below the program's default for many elements) and Gaussian smearing of 0.25 eV. PBEsol relaxed the structures, at its own lattice. The values in r²SCAN and RPBE are single points on those, scaled to each one's own volume. Each supercell's energy follows our DFT code's search for lower electronic states, magnetic ones included. The reference is a perfect supercell of 216 atoms with the same length along the line. Forces are under 0.02 eV/Å, with the atoms over 11 Å across the line from the defect held, on a 1×1×2 k-mesh that is shifted by a quarter step. Half-shifted meshes of 2×2×7 and 3×3×7 in the two cells, run from the same moments with no new search, change PBEsol's binding by +0.04 eV, which is added to each method's value. They also decide between places within 0.08 eV.", "search": "At the core the learned potential PET-MAD made 88 relaxations, from unlike hollows and other places and from random leaps. DFT relaxed 3 structures: the lowest of those. The perfect crystal was searched likewise, with 1 in DFT.", "known_errors": "This kind of calculation narrowly missed its check against measurements. r²SCAN gave 9 of 13 bindings within a factor of 1.5 (median error 18%), while H in Al, N in Fe, O in Ta and Ag in Al were 36 to 70% too weak. Differences between like cases had 13 of 16 signs right, but a median error of 53%, where 50% was allowed. That covers only the hosts Al, Fe, Ni, Cu, Ag, Ta and W. In a test with embedded-atom potentials, this cell bound a vacancy 14% more strongly in W and 15% more strongly in Fe than a cell over twice as wide. In 5 DFT repeats, a line at least half as long again changed the binding by 0.015 eV (3%) on average. In 11 random cases, a search twice as wide and from another seed changed none by over 0.03 eV (3%). On nine bindings in Al, Cu, Mo and W, eight of them in smaller cells, r²SCAN in VASP differed by 0.012 eV (2%) on average, and by at most 0.035 eV (9%). On 27 in Al, Nb and Ta it differed by 0.029 eV (4%) on average, and most for Fe, whose moments differed too: by 0.12 eV (14%) in Ta, and by 0.23 eV in Nb, where our DFT code found no binding. In 58 tests of r²SCAN, PBEsol and RPBE on small cells, these settings gave forces within 0.5% of those at 600 eV with the default cores.", "binding_energy_eV": {"PBEsol": 1.22, "r²SCAN": 1.09, "RPBE": 1.17}, "agreement": "All find attraction. They span 0.13 eV, or 11% of their mean size.", "by_place": {"about": "PBEsol's binding at each unlike place that it relaxed, on the relaxations' mesh, plus the finer meshes' change of the best place's binding. So the other rows can be 0.1 eV off.", "columns": ["x from the core's middle (Å)", "y", "the clean site's volume (% over the crystal's)", "nearest atoms", "binding (eV)"], "rows": [[0.0, 1.5, 5.3, "7 Nb at 2.34–2.67 Å", 1.22], [-0.1, 2.2, 7.8, "5 Nb at 2.33–2.55 Å", 1.0]]}, "structures_in_PBEsol": {"about": "Of the main states. Atoms are given in Å from the guest, with z along the line, and at the core y normal to {110}. The crystal's nearest neighbours are 2.83 Å apart. An interstitial's clean site is the six nearest atoms of the clean cell. A Löwdin charge depends on its basis, and suits only a comparison of the two places.", "clean_core": {"atoms_unlike_the_crystal's_by_common_neighbour_analysis_in_2.83_ang_of_line": {"other": 4}}, "at_the_core": {"ang_from_the_core's_middle": 1.5, "side": "away from the extra half-plane (stretched)", "clean_site's_Voronoi_volume_percent_over_the_crystal's": 5.3, "nearest_atoms": "7 Nb at 2.34–2.67 Å", "host_atoms_that_moved_over_0.3_bonds": 0, "Lowdin_charge_e": 0.26, "moment_added_to_the_cell_muB": 0.0, "atoms": ["Cl 0.00 0.00 0.00", "Nb -2.05 0.43 1.05", "Nb 2.05 0.44 -1.05", "Nb 1.25 -2.17 0.44", "Nb -1.24 -2.18 -0.43", "Nb 0.00 2.57 0.00", "Nb -1.67 0.39 -2.03", "Nb 1.68 0.40 2.04", "Nb 1.21 -2.14 -2.40", "Nb -1.21 -2.15 2.40", "Nb -0.02 2.59 2.84", "Nb 0.02 2.59 -2.84", "Nb -2.86 2.68 -1.04", "Nb 2.86 2.69 1.04", "Nb 1.19 -2.13 3.27", "Nb -1.19 -2.14 -3.26", "Nb -1.62 0.40 3.73", "Nb 1.62 0.41 -3.73"]}, "in_the_perfect_crystal": {"nearest_atoms": "6 Nb at 2.24–2.39 Å", "host_atoms_that_moved_over_0.3_bonds": 0, "Lowdin_charge_e": 0.47, "moment_added_to_the_cell_muB": 0.0, "atoms": ["Cl 0.00 0.00 0.00", "Nb -0.91 -1.58 -1.30", "Nb 0.91 1.58 1.30", "Nb 0.70 1.21 -1.93", "Nb -0.70 -1.21 1.93", "Nb 2.07 -1.19 0.00", "Nb -2.07 1.19 0.00", "Nb 2.01 -1.19 -2.85", "Nb -2.01 1.19 2.85", "Nb -2.04 1.15 -2.85", "Nb 2.04 -1.15 2.85", "Nb 3.38 1.18 -0.92", "Nb -3.38 -1.18 0.91", "Nb 0.67 -3.52 0.92", "Nb -0.67 3.52 -0.92", "Nb 0.70 1.21 3.89", "Nb -0.70 -1.21 -3.89", "Nb 2.08 3.61 0.02", "Nb -2.08 -3.61 -0.02", "Nb 3.48 1.20 1.96", "Nb -3.48 -1.20 -1.96", "Nb -0.70 3.61 1.97", "Nb 0.70 -3.61 -1.97"]}}, "run_times": ["PBEsol relaxation of the host alone in the dipole's cell, with a search for lower electronic states, in our DFT code (414 atoms): 89 s on one H100.", "a search of a defect's sites and shapes, with the learned potential PET-MAD, 2 runs (216 to 414 atoms): 235 to 449 s each on 16 vCPUs (AMD EPYC, AMD EPYC 9755).", "PBEsol relaxation of the defect in the dipole's cell, with a search for lower electronic states, in our DFT code, 3 runs (415 atoms): 85 to 97 s each on one H100.", "PBEsol single point of the host alone in the dipole's cell, on a finer mesh, in our DFT code (414 atoms): 35 s on one H100.", "PBEsol single point of the defect in the dipole's cell, on a finer mesh, in our DFT code (415 atoms): 32 s on one H100.", "r²SCAN single point of the defect in the dipole's cell, with a search for lower electronic states, in our DFT code (415 atoms): 130 s on one H100.", "r²SCAN single point of the host alone in the dipole's cell, with a search for lower electronic states, in our DFT code (414 atoms): 125 s on one H100.", "RPBE single point of the defect in the dipole's cell, with a search for lower electronic states, in our DFT code (415 atoms): 69 s on one H100.", "RPBE single point of the host alone in the dipole's cell, with a search for lower electronic states, in our DFT code (414 atoms): 71 s on one H100.", "PBEsol relaxation of the host alone in the perfect supercell, with a search for lower electronic states, in our DFT code (216 atoms): 707 s on 16 vCPUs (AMD EPYC).", "PBEsol relaxation of the defect in the perfect supercell, with a search for lower electronic states, in our DFT code (217 atoms): 28 s on one H100.", "PBEsol single point of the host alone in the perfect supercell, on a finer mesh, in our DFT code (216 atoms): 22 s on one H200.", "PBEsol single point of the defect in the perfect supercell, on a finer mesh, in our DFT code (217 atoms): 21 s on one H100.", "r²SCAN single point of the defect in the perfect supercell, with a search for lower electronic states, in our DFT code (217 atoms): 40 s on one H100.", "r²SCAN single point of the host alone in the perfect supercell, with a search for lower electronic states, in our DFT code (216 atoms): 1,597 s on 16 vCPUs (AMD EPYC).", "RPBE single point of the defect in the perfect supercell, with a search for lower electronic states, in our DFT code (217 atoms): 25 s on one H100.", "RPBE single point of the host alone in the perfect supercell, with a search for lower electronic states, in our DFT code (216 atoms): 891 s on 16 vCPUs (AMD EPYC)."]}